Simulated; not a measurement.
{"series": "Paramagnetic pairs with Si on a site of Y in bixbyite Y₂O₃, at the charge +1", "what_changes": "its partner (a small v is a vacancy)", "about": "These values are gathered from the members' own records, and the series may have further members that aren't given here. A pair of members is compared in the methods that have both. The methods disagree on it if two put it in opposite orders, each by more than any stated margin, and it's otherwise too close to tell if one is within that margin. Signs are counted likewise. A percentage is null where the mean size is within the margin. Agreement between methods doesn't show that they're right.", "quantities": [{"quantity": "the principal hyperfine coupling of ¹⁷O, for the shell and along the axis where it's largest in HSE06, in MHz", "methods_and_checks": ["These are calculated by DFT in VASP, in HSE06, a dielectric-dependent PBE0, r²SCAN and PBEsol, all at HSE06's static structure, with no spin–orbit coupling. Even in the hybrids, a small isotropic part can be off by tens of per cent or more for that reason, as each record's tests on radicals show. Each cell has one k-point. For the same spin density a coupling goes as 1/S. Against measured couplings, HSE06's median error in size was 7% for nuclei other than transition-metal guests' own, which passed our check, and 39% for those, which missed it: d³ and d⁵ ions were too small, and the d⁷ and d⁸ ions of Co, Ni and Cu too large."], "members": [{"member": "Ca_Y, S = 1/2", "note": "on site 1 of Y's 2 kinds (6 O at a mean 2.28 Å in the crystal) and site 2 of Y's 2 kinds (6 O at a mean 2.28 Å in the crystal)", "HSE06": -292.0, "DD-PBE0": -296.0, "r²SCAN": -320.0, "PBEsol": -210.0}, {"member": "F_O, S = 1/2", "note": "on site 2 of Y's 2 kinds (6 O at a mean 2.28 Å in the crystal); never the lowest charge", "HSE06": -34.2, "DD-PBE0": -34.8, "r²SCAN": -35.3, "PBEsol": -32.6}, {"member": "Ge_Y, S = 1/2", "note": "on site 1 of Y's 2 kinds (6 O at a mean 2.28 Å in the crystal) and site 2 of Y's 2 kinds (6 O at a mean 2.28 Å in the crystal); never the lowest charge", "HSE06": -97.7, "DD-PBE0": -98.7, "r²SCAN": -99.7, "PBEsol": -90.7}, {"member": "H_i, S = 1/2", "note": "on site 2 of Y's 2 kinds (6 O at a mean 2.28 Å in the crystal); never the lowest charge", "HSE06": -96.8, "DD-PBE0": -97.0, "r²SCAN": -103.0, "PBEsol": -93.7}, {"member": "Hf_Y, S = 1/2", "note": "on site 2 of Y's 2 kinds (6 O at a mean 2.28 Å in the crystal) and site 2 of Y's 2 kinds (6 O at a mean 2.28 Å in the crystal); never the lowest charge", "HSE06": -40.0, "DD-PBE0": -40.6, "r²SCAN": -41.4, "PBEsol": -38.1}, {"member": "N_O, S = 1/2", "note": "on site 2 of Y's 2 kinds (6 O at a mean 2.28 Å in the crystal)", "HSE06": -38.1, "DD-PBE0": -37.6, "r²SCAN": -44.8, "PBEsol": -44.5}, {"member": "Si_Y, S = 1/2", "note": "on site 2 of Y's 2 kinds (6 O at a mean 2.28 Å in the crystal) and site 2 of Y's 2 kinds (6 O at a mean 2.28 Å in the crystal); never the lowest charge", "HSE06": -34.2, "DD-PBE0": -34.9, "r²SCAN": -35.4, "PBEsol": -31.7}, {"member": "Zr_Y, S = 1/2", "note": "on site 1 of Y's 2 kinds (6 O at a mean 2.28 Å in the crystal) and site 2 of Y's 2 kinds (6 O at a mean 2.28 Å in the crystal); a small coupling of Zr is rough; the PAW file's error in its metal's a is large; never the lowest charge", "HSE06": -43.6, "DD-PBE0": -44.4, "r²SCAN": -46.9, "PBEsol": -42.8}], "agreement": {"margin": 1.0, "all methods": {"on_each_member's_sign": {"agree": 8, "disagree": 0}, "on_each_pair's_order": {"agree": 24, "disagree": 3, "too_close_to_tell": 1}}, "DD-PBE0 against HSE06": {"on_each_member's_sign": {"agree": 8, "disagree": 0}, "on_each_pair's_order": {"agree": 26, "disagree": 0, "too_close_to_tell": 2}, "mean_difference": -0.925, "mean_absolute_difference_as_percent_of_the_mean_size": 1.2, "mean_absolute_difference_in_changes_between_members_as_percent_of_their_mean_size": 1.6}, "r²SCAN against HSE06": {"on_each_member's_sign": {"agree": 8, "disagree": 0}, "on_each_pair's_order": {"agree": 25, "disagree": 1, "too_close_to_tell": 2}, "mean_difference": -6.24, "mean_absolute_difference_as_percent_of_the_mean_size": 7.4, "mean_absolute_difference_in_changes_between_members_as_percent_of_their_mean_size": 10.1}, "PBEsol against HSE06": {"on_each_member's_sign": {"agree": 8, "disagree": 0}, "on_each_pair's_order": {"agree": 24, "disagree": 2, "too_close_to_tell": 2}, "mean_difference": 11.6, "mean_absolute_difference_as_percent_of_the_mean_size": 15.6, "mean_absolute_difference_in_changes_between_members_as_percent_of_their_mean_size": 28.5}}}, {"quantity": "the principal hyperfine coupling of ⁸⁹Y, for the shell and along the axis where it's largest in HSE06, in MHz", "methods_and_checks": ["These are calculated by DFT in VASP, in HSE06, a dielectric-dependent PBE0, r²SCAN and PBEsol, all at HSE06's static structure, with no spin–orbit coupling. Even in the hybrids, a small isotropic part can be off by tens of per cent or more for that reason, as each record's tests on radicals show. Each cell has one k-point. For the same spin density a coupling goes as 1/S. Against measured couplings, HSE06's median error in size was 7% for nuclei other than transition-metal guests' own, which passed our check, and 39% for those, which missed it: d³ and d⁵ ions were too small, and the d⁷ and d⁸ ions of Co, Ni and Cu too large."], "members": [{"member": "Ca_Y, S = 1/2", "note": "on site 1 of Y's 2 kinds (6 O at a mean 2.28 Å in the crystal) and site 2 of Y's 2 kinds (6 O at a mean 2.28 Å in the crystal)", "HSE06": 8.99, "DD-PBE0": 9.04, "r²SCAN": 8.99, "PBEsol": 7.44}, {"member": "F_O, S = 1/2", "note": "on site 2 of Y's 2 kinds (6 O at a mean 2.28 Å in the crystal); never the lowest charge", "HSE06": -104.0, "DD-PBE0": -105.0, "r²SCAN": -104.0, "PBEsol": -104.0}, {"member": "Ge_Y, S = 1/2", "note": "on site 1 of Y's 2 kinds (6 O at a mean 2.28 Å in the crystal) and site 2 of Y's 2 kinds (6 O at a mean 2.28 Å in the crystal); never the lowest charge", "HSE06": -8.62, "DD-PBE0": -8.56, "r²SCAN": -9.74, "PBEsol": -10.6}, {"member": "H_i, S = 1/2", "note": "on site 2 of Y's 2 kinds (6 O at a mean 2.28 Å in the crystal); never the lowest charge", "HSE06": -9.14, "DD-PBE0": -9.05, "r²SCAN": -9.94, "PBEsol": -11.3}, {"member": "Hf_Y, S = 1/2", "note": "on site 2 of Y's 2 kinds (6 O at a mean 2.28 Å in the crystal) and site 2 of Y's 2 kinds (6 O at a mean 2.28 Å in the crystal); never the lowest charge", "HSE06": -88.7, "DD-PBE0": -89.1, "r²SCAN": -90.9, "PBEsol": -87.8}, {"member": "N_O, S = 1/2", "note": "on site 2 of Y's 2 kinds (6 O at a mean 2.28 Å in the crystal)", "HSE06": -7.33, "DD-PBE0": -7.53, "r²SCAN": -6.83, "PBEsol": -4.25}, {"member": "Si_Y, S = 1/2", "note": "on site 2 of Y's 2 kinds (6 O at a mean 2.28 Å in the crystal) and site 2 of Y's 2 kinds (6 O at a mean 2.28 Å in the crystal); never the lowest charge", "HSE06": -112.0, "DD-PBE0": -113.0, "r²SCAN": -114.0, "PBEsol": -112.0}, {"member": "Zr_Y, S = 1/2", "note": "on site 1 of Y's 2 kinds (6 O at a mean 2.28 Å in the crystal) and site 2 of Y's 2 kinds (6 O at a mean 2.28 Å in the crystal); a small coupling of Zr is rough; the PAW file's error in its metal's a is large; never the lowest charge", "HSE06": -39.4, "DD-PBE0": -39.5, "r²SCAN": -41.4, "PBEsol": -45.0}], "agreement": {"margin": 1.0, "all methods": {"on_each_member's_sign": {"agree": 8, "disagree": 0}, "on_each_pair's_order": {"agree": 27, "disagree": 0, "too_close_to_tell": 1}}, "DD-PBE0 against HSE06": {"on_each_member's_sign": {"agree": 8, "disagree": 0}, "on_each_pair's_order": {"agree": 27, "disagree": 0, "too_close_to_tell": 1}, "mean_difference": -0.312, "mean_absolute_difference_as_percent_of_the_mean_size": 0.8, "mean_absolute_difference_in_changes_between_members_as_percent_of_their_mean_size": 0.9}, "r²SCAN against HSE06": {"on_each_member's_sign": {"agree": 8, "disagree": 0}, "on_each_pair's_order": {"agree": 27, "disagree": 0, "too_close_to_tell": 1}, "mean_difference": -0.953, "mean_absolute_difference_as_percent_of_the_mean_size": 2.3, "mean_absolute_difference_in_changes_between_members_as_percent_of_their_mean_size": 2.2}, "PBEsol against HSE06": {"on_each_member's_sign": {"agree": 8, "disagree": 0}, "on_each_pair's_order": {"agree": 27, "disagree": 0, "too_close_to_tell": 1}, "mean_difference": -0.914, "mean_absolute_difference_as_percent_of_the_mean_size": 4.0, "mean_absolute_difference_in_changes_between_members_as_percent_of_their_mean_size": 5.2}}}]}